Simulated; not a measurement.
{"film": "amorphous In–Ga–Zn oxide (In:Ga:Zn = 5:1:6)", "defect": "one added O", "series": "Added O atoms in amorphous In–Ga–Zn oxide (In:Ga:Zn = 5:1:6), from site to site", "method": "Plane-wave PAW DFT in our DFT code, at the one k-point (¼, ¼, ¼) and at the film's own fixed lattice. r²SCAN found the structures, with the middle of a smooth cutoff at 330 eV in the searches and then at 540 eV. HSE06, DD-PBE0 and HISS are single points at those structures, at 510 eV. DD-PBE0 has 1/ε∞ = 0.256 of exact exchange, by the film's calculated ε∞, and HISS is a double range-separated hybrid. An even number of electrons was relaxed without spin, and then tested for a lower magnetic state in r²SCAN, but in the hybrids only at a peroxide's saddles with a narrow gap. \"HSE06, relaxed\" is no single point, but has each structure converged again in HSE06. At each charge DFT relaxed starting structures about the site. Where a first round of those gave a form of the wanted sort, with an even number of electrons, a learned potential proposed more. The lowest form of that sort was taken, which needn't be the lowest in the cell. Where hops were searched, it then settled, step by step, into any lower minimum that it reaches with its charge kept, either over less than 0.2 eV or, if that minimum is no hop away, by a way no higher than its lowest hop. The film wasn't annealed about it. At −2 the added O is an oxide ion like the rest, and is taken to be the one that is left over when all O are matched to the perfect film's sites by the least movement. At 0 two O are bonded, as a peroxide. The first starts lay within about 3.5 Å of the chosen O, and were followed wherever they relaxed to. The charge −1, which has one hole within 4.2 Å of the added O, was searched from their forms. A single hole counts as trapped if two atoms have at least 0.45 of its spin in r²SCAN, by Hirshfeld's moments. r²SCAN tends to spread a hole, and to distort the film too little about it. It may find none where a hybrid would, and the hybrids' single points may bind one too weakly. That, or a missed form, would make the correlation energy U too low. So a hole was also relaxed in HSE06 directly, with the metals pushed back from one O near the defect, and the spin set there. It began from r²SCAN's lowest minimum, or from the form with no hole, and r²SCAN's starts may include its result. In \"HSE06, relaxed\", levels and comparisons between sites take the lower of the two forms, unless that hole went over 4.2 Å away. Where it's over 0.1 eV the lower, those comparisons leave out the other methods' values that involve this charge, as a film's means always do. They leave out those values in every method where HSE06's hole didn't stay at the defect, and r²SCAN's lies over 0.2 eV above one that spread or went elsewhere. A hop moves the defect by over 1.5 Å, or changes which anions are bonded to each other. It keeps its charge all the way, and in r²SCAN has a barrier back of at least 0.15 eV. Ways on which the charge leaves for a band weren't aimed at, and don't count. An oxide ion often moves by pushing on the next, so any O within 3 Å of it may make that move. But where the spare's own place moves no more than 1.5 Å, it's called a rearrangement, and isn't ranked among the ion's hops. A peroxide's paths were searched without spin, so a lower one on which its two holes part would be missed. A hop's barrier is r²SCAN's highest saddle over the start, with no zero-point energy or correction for images. Where it has several, those within 0.1 eV of that one were tested too, and some lower ones, as where its prefactor is large. So was every saddle at which a peroxide's bond is over 1.6 Å long, or shared with a third O, as the hybrids raise those. Its rate adds the waiting time over any of them that lengthens the wait by a quarter or more in some method. An untested one may still be the slowest. A rate is along that one way, and counts no time in any minimum but the start. A hop's end may fall further. A single hop may be undone, so these aren't the activation energies of diffusion. Climbing-image nudged elastic bands (NEBs) ran towards the likeliest neighbouring minima. A saddle was sought at each hump, and any that converged was relaxed down both sides, until saddles, or NEBs with no hump, joined the two ends, or a few rounds had run. The lowest hops found are given, with each sort of end in turn. Rates are from harmonic transition-state theory with quantum modes and no thermal expansion, times Skodje and Truhlar's tunnelling factor for a parabolic barrier. A prefactor is one saddle's rate divided by exp(−barrier/kT), so it includes the zero-point energy, which the barrier leaves out. Every method's rate has r²SCAN's prefactor, in which any other mode within 15 cm⁻¹ of zero counts as 15. The modes are the whole cell's, at the lower cutoff. Structures and charges are r²SCAN's. A way that was still unjoined after a few rounds of NEBs was dropped, unless those put it under every joined hop, in which case more were run. In, Ga and Zn count as bonded to O, F or N within 2.65, 2.35 and 2.5 Å, and to Cl within 0.35 more. Two anions are bonded within 2.1 Å, or 2.3 with Cl. A metal's count of O leaves out an added O₂. Its bond to O is broken or made if it passes that length by 0.15 Å on both sides.", "film's_making": "The film is modelled by 7 cubic, periodic and stoichiometric cells of 162 atoms, with no surface and no hydrogen of their own. A learned potential cooled each from a melt, at 10 K/ps from 1,900 to 700 K, at no pressure. 1 more of this film's cells was dropped for beginning to crystallise. r²SCAN relaxed the cells to zero pressure, though a cube keeps a shear stress of about 1 GPa, and aged them: it put a vacancy (neutral, and +2) or a proton at each O, or a hydride beside each metal atom, relaxed, undid that and relaxed again, and kept any form that was over 0.04 eV lower with no O–O or metal–metal bond. A wider search can still find lower ones. A sputtered or ALD film isn't made so, and its structure may differ.", "known_errors": "At 14 sites of seven such defects in two compositions, r²SCAN's search was repeated with about twice the starts and paths. Two, of F and Cl in an O's place, found lower starts and hadn't ended. Of the others' 14 lowest barriers, eight stayed within 0.05 eV, and six fell, by 3 to 23%, so a lower hop is often missed. Converged again in cells four times as large, in r²SCAN at the lower cutoff, 13 barriers moved by 0.06 eV (root mean square; 4% of their mean), and one of them by about 20%. Another, which moves 26 atoms, didn't converge there. At the same structures, 94 r²SCAN barriers, none of them O₂'s, differed in VASP by 0.05 eV (root mean square; 4% of their mean), and the oxide ion's by 9%. Against the RPA at the same structures, 131 barriers of F, Cl, N₂ and the oxide ion differed by 8% in r²SCAN, 4% in HSE06, 5% in DD-PBE0 and 14% in HISS (root mean squares, over their mean of 1.3 eV). But 31 of a peroxide were on average 5% under the RPA's in r²SCAN, and 28% over it in HSE06, 33% in DD-PBE0 and 55% in HISS. These defects' prefactors weren't tested, and nor was the harmonic approximation.", "lab_check": "We know of no measured barrier or rate that is surely this defect's, so these values are unchecked.", "cell": {"atoms": "In30 Ga6 Zn36 O90", "side_Å": 12.78, "film's_density_g/cm³": 6.14}, "site": "cell 5, site 76, an O that was chosen at random, apart from its cell's others", "charges": [{"charge": "−2", "start": {"it_is": "an oxide ion", "its_anions": [{"atom": "O", "its_metals_(and_how_many_O_each_has)": "Zn at 1.88 Å (4 O), Zn at 1.95 Å (4 O), Zn at 2.05 Å (4 O), In at 2.07 Å (6 O)", "Bader_charge_e": -1.29}]}, "other_charges'_lowest_forms,_with_electrons_at_the_conduction_edge": {"0": {"away_Å": 6.6, "over_this_start,_with_that_move_but_no_barrier_eV": {"r²SCAN": 1.1, "HSE06": 1.55, "DD-PBE0": 2.21, "HISS": 2.58, "HSE06, relaxed": 1.61}}, "−1": {"away_Å": 0.1, "over_this_start,_with_that_move_but_no_barrier_eV": {"HSE06, relaxed": 1.46}}}, "search": "22 relaxations at neighbouring places, 50 NEBs and 50 saddles, some of which may be the same", "hops": [{"hop": "the spare oxide ion moves on", "the_spare's_place_moves,_whichever_O_takes_it,_by_Å": 4.07, "saddles_on_the_way": 2, "film's_change": {"furthest_move": "O by 3.17 Å", "move_over_0.5_Å": "6 O, 3 Zn and 2 In", "bonds_broken": "3 In–O and 4 Zn–O", "bonds_made": "3 In–O and 6 Zn–O"}, "saddle": {"its_unstable_mode_moves_most": "O", "moving_O's_metals": "Zn at 1.81 Å (4 O), Zn at 1.93 Å (4 O), In at 2.01 Å (6 O)", "atoms_within_3.5_Å_of_the_moving_O_xyz": "O 0.00 0.00 0.00; Zn -0.57 -1.22 1.20; Zn 1.79 0.29 0.67; In -0.05 1.43 -1.41; O 1.37 -1.27 1.86; O 1.14 -0.09 -2.38; Zn 0.39 -1.86 -1.86; O -2.73 -0.47 0.49; O -1.37 2.49 0.05; O 2.01 2.01 -0.29; O 0.63 -2.88 -0.26; Zn -2.63 1.39 1.16; O -1.94 0.91 -2.41; O 3.26 -0.65 -0.08", "imaginary_wavenumber_cm⁻¹": 117}, "end": {"it_is": "an oxide ion", "its_anions": [{"atom": "O", "its_metals_(and_how_many_O_each_has)": "Zn at 2.00 Å (5 O), In at 2.01 Å (6 O), Zn at 2.09 Å (6 O)", "Bader_charge_e": -1.24}]}, "end_over_the_start_eV": {"r²SCAN": 0.39, "HSE06": 0.57, "DD-PBE0": 0.58, "HISS": 0.85, "HSE06, relaxed": 0.57}, "barrier_eV": {"r²SCAN": 0.83, "HSE06, relaxed": 0.88}, "barrier's_range_across_methods": {"eV": 0.06, "percent_of_their_mean": 7}, "zero-point_change_eV": 0.0, "other_saddles_that_slow_it": [{"over_r²SCAN's_highest_eV": {"r²SCAN": -0.01, "HSE06": 0.1, "DD-PBE0": 0.11, "HISS": 0.33}, "imaginary_wavenumber_cm⁻¹": 94, "zero-point_change_eV": -0.07, "prefactor_THz": {"100 °C": 180.0, "250 °C": 140.0, "400 °C": 120.0}}], "rates": {"100 °C": {"prefactor_THz": 8.8, "log10_of_the_rate_per_second": {"HSE06": 0.6, "DD-PBE0": 0.5, "HISS": -2.3, "HSE06, relaxed": 0.7}, "range_in_decades": 3.0}, "250 °C": {"prefactor_THz": 9.6, "log10_of_the_rate_per_second": {"HSE06": 4.2, "DD-PBE0": 4.2, "HISS": 2.3, "HSE06, relaxed": 4.3}, "range_in_decades": 2.0}, "400 °C": {"prefactor_THz": 10.0, "log10_of_the_rate_per_second": {"HSE06": 6.2, "DD-PBE0": 6.2, "HISS": 4.9, "HSE06, relaxed": 6.2}, "range_in_decades": 1.3}}, "notes": ["Its rates count the other saddle given too, while the barrier and the prefactor beside them are those of r²SCAN's highest alone. A height over it is from single points at both saddles, as the search left them, with spin tested only at a narrow gap. Relaxed HSE06 takes HSE06's.", "It has no rate in r²SCAN, where at another of its saddles the highest filled level lies over the conduction edge or within 0.3 eV of it."]}, {"hop": "the spare oxide ion moves on", "the_spare's_place_moves,_whichever_O_takes_it,_by_Å": 4.73, "saddles_on_the_way": 3, "film's_change": {"furthest_move": "O by 3.28 Å", "move_over_0.5_Å": "4 O, 1 Zn and 1 Ga", "bonds_broken": "3 In–O and 5 Zn–O", "bonds_made": "2 In–O, 2 Ga–O and 5 Zn–O"}, "saddle": {"its_unstable_mode_moves_most": "O", "moving_O's_metals": "Ga at 1.88 Å (5 O), Zn at 1.96 Å (4 O), In at 2.11 Å (5 O)", "atoms_within_3.5_Å_of_the_moving_O_xyz": "O 0.00 0.00 0.00; Ga -1.29 -1.36 -0.15; Zn -1.31 1.31 0.64; In 2.01 -0.64 0.01; O 0.08 -2.09 -1.50; O -2.37 -0.34 1.18; O 0.05 2.36 1.53; O 2.43 1.52 -0.57; Zn -0.21 -0.85 -2.86; Zn 1.27 2.79 0.17; Zn 0.87 1.09 2.89; O -1.02 -3.07 0.59; O -2.59 -1.64 -1.46; O 1.97 -2.80 0.32", "imaginary_wavenumber_cm⁻¹": 80}, "end": {"it_is": "an oxide ion", "its_anions": [{"atom": "O", "its_metals_(and_how_many_O_each_has)": "Ga at 1.93 Å (5 O), Ga at 2.13 Å (5 O), Zn at 2.13 Å (5 O), Zn at 2.17 Å (4 O), In at 2.40 Å (6 O)", "Bader_charge_e": -1.33}]}, "end_over_the_start_eV": {"r²SCAN": 0.75, "HSE06": 0.88, "DD-PBE0": 0.89, "HISS": 1.12, "HSE06, relaxed": 0.87}, "barrier_eV": {"r²SCAN": 1.15, "HSE06": 1.3, "DD-PBE0": 1.31, "HISS": 1.51, "HSE06, relaxed": 1.29}, "barrier's_range_across_methods": {"eV": 0.36, "percent_of_their_mean": 27}, "zero-point_change_eV": -0.05, "rates": {"100 °C": {"prefactor_THz": 15.0, "log10_of_the_rate_per_second": {"r²SCAN": -2.4, "HSE06": -4.3, "DD-PBE0": -4.5, "HISS": -7.2, "HSE06, relaxed": -4.3}, "range_in_decades": 4.8}, "250 °C": {"prefactor_THz": 12.0, "log10_of_the_rate_per_second": {"r²SCAN": 2.0, "HSE06": 0.6, "DD-PBE0": 0.5, "HISS": -1.4, "HSE06, relaxed": 0.6}, "range_in_decades": 3.4}, "400 °C": {"prefactor_THz": 11.0, "log10_of_the_rate_per_second": {"r²SCAN": 4.4, "HSE06": 3.3, "DD-PBE0": 3.3, "HISS": 1.8, "HSE06, relaxed": 3.4}, "range_in_decades": 2.7}}}], "barriers_of_the_other_hops_that_were_found,_in_r²SCAN_at_the_lower_cutoff_eV": [1.66, 1.73, 1.76]}, {"charge": "0", "start": {"it_is": "a peroxide ion", "bonds": ["O–O at 1.477 Å"], "its_anions": [{"atom": "O", "its_metals_(and_how_many_O_each_has)": "Zn at 1.95 Å (4 O), Zn at 2.03 Å (5 O)", "Bader_charge_e": -0.71}, {"atom": "O", "its_metals_(and_how_many_O_each_has)": "Zn at 2.13 Å (5 O), Ga at 2.17 Å (5 O), In at 2.31 Å (6 O)", "Bader_charge_e": -0.72}]}, "other_charges'_lowest_forms,_with_electrons_at_the_conduction_edge": {"−1": {"away_Å": 6.6, "over_this_start,_with_that_move_but_no_barrier_eV": {"HSE06, relaxed": -0.15}}, "−2": {"away_Å": 6.6, "over_this_start,_with_that_move_but_no_barrier_eV": {"r²SCAN": -1.1, "HSE06": -1.55, "DD-PBE0": -2.21, "HISS": -2.58, "HSE06, relaxed": -1.61}}}, "search": "36 relaxations at neighbouring places, 16 NEBs and 21 saddles, some of which may be the same", "hops": [{"hop": "the O–O bond passes to another pair of O", "saddles_on_the_way": 1, "film's_change": {"furthest_move": "O by 1.80 Å", "move_over_0.5_Å": "2 O", "bonds_broken": "1 Zn–O", "bonds_made": "1 In–O and 1 Zn–O"}, "saddle": {"its_unstable_mode_moves_most": "O", "bonds": ["O–O at 1.898 Å", "O–O at 2.066 Å"], "its_anions": [{"atom": "O", "its_metals_(and_how_many_O_each_has)": "Zn at 2.01 Å (4 O), In at 2.20 Å (6 O), In at 2.38 Å (5 O), Zn at 2.42 Å (5 O)", "Bader_charge_e": -0.99}, {"atom": "O", "its_metals_(and_how_many_O_each_has)": "Zn at 1.91 Å (5 O), Zn at 1.92 Å (4 O)", "Bader_charge_e": -0.69}, {"atom": "O", "its_metals_(and_how_many_O_each_has)": "Ga at 2.05 Å (5 O), Zn at 2.07 Å (5 O), In at 2.22 Å (6 O)", "Bader_charge_e": -1.1}], "moving_O's_metals": "Zn at 1.91 Å (5 O), Zn at 1.92 Å (4 O)", "atoms_within_3.5_Å_of_the_moving_O_xyz": "O 0.00 0.00 0.00; O 1.43 0.66 1.05; Zn 0.30 -1.48 1.18; Zn -0.43 1.69 -0.81; O -1.66 -0.62 -1.06; O 0.71 -2.67 -0.43; O -0.89 2.50 0.94; In 2.63 1.09 -0.74; Zn 0.95 -1.74 -2.20; O 1.14 2.08 -1.94; Zn 0.72 2.30 1.98; O -1.41 -2.44 1.56; In -1.53 -2.80 -0.61; Zn -2.39 1.59 1.74; O 2.41 -0.29 -2.34; O -1.57 0.37 2.98; O -1.82 1.97 -2.10", "imaginary_wavenumber_cm⁻¹": 349}, "end": {"it_is": "a peroxide ion", "bonds": ["O–O at 1.490 Å"], "its_anions": [{"atom": "O", "its_metals_(and_how_many_O_each_has)": "Zn at 1.96 Å (4 O), In at 2.28 Å (5 O)", "Bader_charge_e": -0.7}, {"atom": "O", "its_metals_(and_how_many_O_each_has)": "Zn at 1.95 Å (4 O), Zn at 2.12 Å (5 O), In at 2.29 Å (6 O)", "Bader_charge_e": -0.74}]}, "end_over_the_start_eV": {"r²SCAN": 0.32, "HSE06": 0.33, "DD-PBE0": 0.34, "HISS": 0.32, "HSE06, relaxed": 0.33}, "barrier_eV": {"r²SCAN": 1.29, "HSE06, relaxed": 1.72}, "barrier's_range_across_methods": {"eV": 0.75, "percent_of_their_mean": 44}, "zero-point_change_eV": -0.03, "rates": {"100 °C": {"prefactor_THz": 24.0, "log10_of_the_rate_per_second": {"r²SCAN": -4.1, "HSE06": -9.8, "DD-PBE0": -10.3, "HISS": -14.2, "HSE06, relaxed": -9.8}, "range_in_decades": 10.2}, "250 °C": {"prefactor_THz": 20.0, "log10_of_the_rate_per_second": {"r²SCAN": 0.9, "HSE06": -3.2, "DD-PBE0": -3.5, "HISS": -6.4, "HSE06, relaxed": -3.2}, "range_in_decades": 7.3}, "400 °C": {"prefactor_THz": 19.0, "log10_of_the_rate_per_second": {"r²SCAN": 3.6, "HSE06": 0.4, "DD-PBE0": 0.2, "HISS": -2.0, "HSE06, relaxed": 0.4}, "range_in_decades": 5.6}}}], "barriers_of_the_other_hops_that_were_found,_in_r²SCAN_at_the_lower_cutoff_eV": [1.33, 1.41, 1.56, 1.83, 2.05, 2.27], "notes": ["In r²SCAN, HSE06, DD-PBE0, HISS and relaxed HSE06, another charge's lowest form lies under the top of every hop that was found, so it may sooner change its charge in a film that has free electrons. Doing so in place may take more."]}], "note_on_the_runs": "A run of rough relaxations has up to four, with the time of all and the steps of the longest.", "run_times": ["rough r²SCAN relaxations of a search, in our DFT code, 15 runs (163 atoms): 411 to 2,409 s each on 4 vCPUs (AMD EPYC, AMD EPYC 9755, Intel Xeon).", "rough r²SCAN bands, with their saddles and descents, in our DFT code, 66 runs (163 atoms): 164 to 4,295 s each on 4 vCPUs (AMD EPYC, AMD EPYC 9755, Intel Xeon).", "r²SCAN saddle search and single point, in our DFT code, 3 runs (163 atoms): 237 to 529 s each on 8 vCPUs (AMD EPYC 9755, Intel Xeon).", "single points in HSE06, DD-PBE0, HISS, with the search for lower states, in our DFT code, 4 runs (163 atoms): 717 to 1,653 s each on 16 vCPUs (AMD EPYC, AMD EPYC 9755, Intel Xeon).", "HSE06 saddle search and single point, in our DFT code, 2 runs (163 atoms): 807 to 1,546 s each on 16 vCPUs (AMD EPYC, Intel Xeon).", "r²SCAN relaxation and single point, in our DFT code, 3 runs (163 atoms): 199 to 384 s each on 8 vCPUs (AMD EPYC, Intel Xeon).", "HSE06 relaxation and single point, in our DFT code, 2 runs (163 atoms): 408 to 727 s each on 16 vCPUs (AMD EPYC, AMD EPYC 9755).", "the whole cell's rough r²SCAN force constants, by finite differences, in our DFT code, 4 runs (163 atoms): 10,228 to 18,016 s each on 4 vCPUs (AMD EPYC, AMD EPYC 9755).", "single points in HSE06, DD-PBE0, HISS, with the search for lower states, in our DFT code, 2 runs (163 atoms): 43 to 44 s each on one H100.", "HSE06 saddle search and single point, in our DFT code (163 atoms): 28 s on one H100.", "HSE06 relaxation and single point, in our DFT code (163 atoms): 26 s on one H100.", "the whole cell's rough r²SCAN force constants, by finite differences, in our DFT code, 2 runs (163 atoms): 167 to 189 s each on one H100.", "single points in r²SCAN, HSE06, DD-PBE0, HISS, with the search for lower states, in our DFT code, 2 runs (163 atoms): 42 to 48 s each on one H100."]}